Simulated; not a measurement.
{"formula": "Zr2CuIn3", "space_group": "Cm", "property": "orbital make-up of the electronic states", "method": {"name": "r²SCAN, with Löwdin's projections of the states", "program": "our DFT code", "known_error": "In our tests on 61 crystals, our DFT code and VASP agreed within 0.05 eV on a centre and 1 point on a share nine times in ten, but another choice of orbitals often changes a share by 10 to 60% of itself, and typically moves a centre by 0.1 eV, or by 0.3 for an early metal's d and 0.7 for a metal's p."}, "notes": ["Our DFT code projects the states on free atoms' orbitals, made orthogonal by Löwdin's method, and our own script averages over energy, so counts and shares are approximate.", "A shell's centre is the mean energy of the middle 80% of its filled states, over all its element's atoms, and its marks are the means around their 10% and 90% points. Its count includes its share of the bonds, so a formally empty shell has one too.", "Energies are from the Fermi level, and states are counted down to −12 eV, or −17 for Zr 4d, In 5s and In 5p. A shell may have gaps between its marks, so its centre is a mean and needn't be a level. Weight in a distant band can pull a mark far out, and the centre too.", "Densities of states are of both spins, and are converged to about 5%, except beside narrow peaks and in dips. Those at the Fermi level are averaged over about 0.1 eV, so beside a steep edge they take in its tail.", "The rest of the states lies in shells that aren't named, such as most elements' outer s, or in no orbital, as between the atoms. Most metals' empty p shells aren't projected on, so their neighbours' counts and shares take in part of that weight.", "These states are calculated without spin–orbit coupling, which would split In 5p."], "caution": "The crystal's structure or ground state is in some doubt; see the notes after the results.", "values": {"filled_shells": {"Zr 4d": {"electrons_per_atom": 3.2, "centre_eV": -1.85, "lower_mark_eV": -5.3, "upper_mark_eV": -0.4}, "Cu 3d": {"electrons_per_atom": 9.7, "centre_eV": -3.29, "lower_mark_eV": -3.8, "upper_mark_eV": -2.5}, "In 5s": {"electrons_per_atom": 1.0, "centre_eV": -6.49, "lower_mark_eV": -8.8, "upper_mark_eV": -2.8}, "In 5p": {"electrons_per_atom": 2.3, "centre_eV": -3.17, "lower_mark_eV": -7.0, "upper_mark_eV": -1.0}}, "states_at_the_fermi_level_per_eV_per_atom": 0.27, "mean_states_per_eV_per_atom_in_ranges_from_the_fermi_level": {"−1.5 to 0 eV": 0.59, "−0.3 to 0 eV": 0.34, "0 to 0.3 eV": 0.31, "0 to 1.5 eV": 0.62}, "shares_at_the_fermi_level_percent": {"Zr 4d": 73, "In 5p": 16, "Cu 3d": 4, "In 5s": 2, "the rest": 5}, "states_at_the_fermi_level_per_eV_per_atom_of_its_element": {"Zr 4d": 0.58, "Cu 3d": 0.067, "In 5s": 0.011, "In 5p": 0.086}}, "structure": {"cell": {"a": 10.362, "b": 4.637, "c": 6.592, "beta": 129.05}, "sites": [["Zr", "2a", 0, 0, 0], ["Zr", "2a", 0.014, 0, 0.5046], ["Cu", "2a", 0.3284, 0, 0.5169], ["In", "2a", 0.3429, 0, 0.1001], ["In", "2a", 0.6455, 0, 0.893], ["In", "2a", 0.692, 0, 0.4338]], "relaxed_in": "r²SCAN", "starting_structure": "a guess, made by putting other elements into another crystal's structure, and relaxing or resizing it with learned potentials"}, "ground_state": {"method": "r²SCAN", "program": "our DFT code", "energy_above_hull_meV_per_atom": 81, "magnetic_order": "none"}, "notes_on_the_results": {"notes": ["Within 1.5 eV of the Fermi level the density of states, per eV and atom and averaged over about 0.1 eV, is highest (0.94) at +0.90 eV. Within 1.5 eV of the Fermi level it is lowest (0.27) at the Fermi level.", "The remaining notes are on the crystal's structure and ground state.", "The crystal's relaxation moved far from the starting structure."]}, "run_times": {"this_property": ["Our DFT code, r²SCAN single point with density of states (6 atoms, 9×9×9 k-mesh, 16×16×16 k-mesh for the density of states): 40 s on 16 vCPUs (AMD EPYC)."]}}